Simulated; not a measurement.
{"formula": "Sr5P4", "space_group": "Cmce", "property": "Bader charges", "method": {"name": "r²SCAN+rVV10, with Bader's analysis of the density", "program": "our DFT code", "known_error": "In our tests on over 100 crystals, our DFT code's and VASP's mean charges of an element differed by 0.01 e in the median, and by about 0.3 e at most, in perchlorates, where our DFT code's match a calculation with all the electrons."}, "notes": ["Sites are numbered by element in the order of the structure's list, and are given only where an element's atoms differ by 0.05 e or more.", "A Bader charge is not an oxidation state: in a salt it's usually smaller, and in an alloy it also counts how the atoms share the space.", "Our own script averages the atoms' charges, and gives any maximum of the density on a bond between two like atoms of a non-metal or metalloid to those atoms."], "caution": "The crystal's structure or ground state is in some doubt; see the notes after the results.", "structure": {"cell": {"a": 15.729, "b": 7.918, "c": 7.963}, "sites": [["Sr", "4a", 0, 0, 0], ["Sr", "16g", 0.147, 0.1686, 0.3365], ["P", "8d", 0.1963, 0, 0], ["P", "8f", 0, 0.103, 0.6025]], "relaxed_in": "r²SCAN+rVV10", "starting_structure": "a guess, made by putting other elements into another crystal's structure, and relaxing or resizing it with learned potentials"}, "values": {"mean_charges_e": {"Sr": 1.39, "P": -1.73}, "charges_of_unlike_sites_e": {"P1": -2.04, "P2": -1.43}, "mean_basin_volumes_Å3": {"Sr": 20.1, "P": 36.9}}, "ground_state": {"method": "r²SCAN+rVV10", "program": "our DFT code", "energy_above_hull_meV_per_atom": 0, "magnetic_order": "none"}, "notes_on_the_results": {"notes": ["The remaining notes are on the crystal's structure and ground state.", "At its size, the gap in r²SCAN+rVV10 is typically 20 to 40% too narrow, by our tests, and can be under half the real one."]}, "run_times": {"this_property": ["Our DFT code, r²SCAN+rVV10 single point with Bader charges (18 atoms, 90 k-points): 11 s on 16 vCPUs (AMD EPYC)."]}}